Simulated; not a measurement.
{"formula": "Ta2O3(SO3)2", "space_group": "P2_1/c", "property": "orbital make-up of the electronic states", "method": {"name": "r²SCAN, with Löwdin's projections of the states", "program": "our DFT code", "known_error": "In our tests on 61 crystals, our DFT code and VASP agreed within 0.05 eV on a centre and 1 point on a share nine times in ten, but another choice of orbitals often changes a share by 10 to 60% of itself, and typically moves a centre by 0.1 eV, or by 0.3 for an early metal's d and 0.7 for a metal's p."}, "notes": ["Our DFT code projects the states on free atoms' orbitals, made orthogonal by Löwdin's method, and our own script averages over energy, so counts and shares are approximate.", "A shell's centre is the mean energy of the middle 80% of its filled states, over all its element's atoms, and its marks are the means around their 10% and 90% points. Its count includes its share of the bonds, so a formally empty shell has one too.", "What a shell has below the lowest energy that is counted, as in the 2s bands of N, O and F, is left out, so its count can be short.", "Energies are from the valence-band top, and states are counted down to −12 eV. A shell may have gaps between its marks, so its centre is a mean and needn't be a level. Weight in a distant band can pull a mark far out, and the centre too.", "The shares of the highest filled and the lowest empty state are means over any states that are degenerate with them. Those within 0.3 eV can differ, since a flatter band nearby can outweigh that state.", "The rest of the states lies in shells that aren't named, such as most elements' outer s, or in no orbital, as between the atoms. Most metals' empty p shells aren't projected on, so their neighbours' counts and shares take in part of that weight.", "These states are calculated without spin–orbit coupling, which would split Ta 5d.", "The remaining notes are on the crystal's structure and ground state.", "The gap in r²SCAN is typically 20 to 30% too narrow, by our tests."], "structure": {"cell": {"a": 7.218, "b": 7.39, "c": 14.059, "beta": 103.8}, "sites": [["Ta", "4e", 0.0543, 0.2046, 0.9309], ["Ta", "4e", 0.3756, 0.0014, 0.6045], ["S", "4e", 0.1539, 0.6027, 0.81], ["S", "4e", 0.4351, 0.0714, 0.8416], ["O", "2a", 0, 0, 0], ["O", "2d", 0.5, 0, 0.5], ["O", "4e", 0.0862, 0.5875, 0.6979], ["O", "4e", 0.1258, 0.0901, 0.3449], ["O", "4e", 0.1626, 0.6594, 0.06], ["O", "4e", 0.2235, 0.1988, 0.5451], ["O", "4e", 0.2887, 0.065, 0.9035], ["O", "4e", 0.3106, 0.0436, 0.7352], ["O", "4e", 0.3711, 0.6242, 0.8225], ["O", "4e", 0.4862, 0.2288, 0.3389]], "relaxed_in": "r²SCAN", "starting_structure": "a guess, made by putting other elements into another crystal's structure, and relaxing or resizing it with learned potentials"}, "values": {"filled_shells": {"Ta 5d": {"electrons_per_atom": 2.3, "centre_eV": -4.61, "lower_mark_eV": -8.0, "upper_mark_eV": -2.3}, "S 3p": {"electrons_per_atom": 2.0, "centre_eV": -5.32, "lower_mark_eV": -7.7, "upper_mark_eV": -0.4}, "O 2p": {"electrons_per_atom": 4.9, "centre_eV": -3.51, "lower_mark_eV": -7.6, "upper_mark_eV": -1.1}}, "shares_within_0.3_eV_of_the_valence_band_top_percent": {"O 2p": 62, "S 3p": 18, "Ta 5d": 2, "the rest": 17}, "shares_within_0.3_eV_of_the_conduction_band_bottom_percent": {"Ta 5d": 82, "O 2p": 10, "S 3p": 4, "the rest": 4}, "shares_of_the_highest_filled_state_percent": {"O 2p": 63, "S 3p": 18, "Ta 5d": 1, "the rest": 17}, "shares_of_the_lowest_empty_state_percent": {"Ta 5d": 82, "O 2p": 8, "S 3p": 6, "the rest": 4}}, "ground_state": {"method": "r²SCAN", "program": "our DFT code", "energy_above_hull_meV_per_atom": 0, "magnetic_order": "none"}, "run_times": {"this_property": ["Our DFT code, r²SCAN single point with density of states (52 atoms, 48 k-points, 256-point k-mesh for the density of states): 2.7 min on 16 vCPUs (AMD EPYC)."]}}